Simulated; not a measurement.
{"material": "P2/c YTaO₄(010) on R-3m RbSmO₂(10-14)", "family": "junctions of semiconductors and insulators", "design": {"substrate": "RbSmO2", "film": "YTaO4", "fit": 1}, "method": "One abrupt interface between two stoichiometric slabs in vacuum, at 0 K, with the film strained to the substrate. Indices are on the axes of each space group's standard setting. Each crystal was relaxed beforehand in r²SCAN+rVV10 in VASP. The learned potential PET-MAD ranked its faces and endings, and with D3 chose the arrangement, and but for magnetic metals and some other magnets set the film's thinning and inner displacements and each slab's far face, which DFT holds as they are. r²SCAN+rVV10 in our DFT code (PAW, 480 eV, dipole correction) relaxed up to 6 Å on each side of the interface, and the same atoms of each slab alone, for up to three pairs of endings. The values are those of the pair with the highest work of separation less the cost of its two cuts, which is the potential's less what the bare slabs gain in DFT. Band edges are those of the unstrained bulk crystals in HSE06, plus any spin–orbit shift from r²SCAN in VASP, lined up by the atoms' potentials in each slab's middle, and followed to the interface along any field there.", "check_against_measurements": {"summary": "The valence offsets were compared with published measurements on 103 pairs, whatever face was measured, and the conduction offsets on 40, many of them derived from measured gaps. They were 0.91 and 0.93 eV off (root mean square). Half of the valence offsets were within 0.38 eV, but 19 missed by over 1 eV, and the worst by 3.9 eV. Sorted afterwards, those with a face that is said to be made neutral by a partly filled plane, or with a warning of a field, did no better than predicting no change, and those with a gap of over 6 eV were about 1.2 eV off. The work and the dipole are unchecked. About a fifth of the library was added after this comparison: most of its magnets, ordered alloys and semimetals, every crystal of over 24 atoms, and those with Pr, Nd or a noble gas.", "properties": {"valence offset": {"bar": "missed, with a mean error in a change of 0.92 eV, against a bar of 0.35 and 1.76 for predicting no change", "least_change_taken_as_resolved": "0.95 eV"}, "conduction offset": {"bar": "missed, with a mean error in a change of 0.70 eV, against a bar of 0.35 and 1.42 for predicting no change", "least_change_taken_as_resolved": "0.95 eV"}}}, "known_limit": "Where our DFT code holds a lanthanide's 4f shell in the core, it uses pslibrary's PAW files with an added f projector. That projector was set by agreement with VASP, so a repeat in VASP isn't wholly independent.", "warnings": ["The 4f electrons of Sm are held in the core, as for a trivalent atom, by pslibrary's PAW files with an added f projector that was set by agreement with VASP.", "Nothing tests how far the two crystals would react in time, or whether this interface could be grown. Other faces, endings or oxygen contents can give very different values."], "substrate": {"formula": "RbSmO2", "space_group": "R-3m", "lattice_lengths_A": [3.572, 3.572, 19.51], "face": "(10-14)", "cells_in_the_ending": 1, "outer_planes_before_relaxing": "RbSmO, O at 0.5 Å, RbSmO at 2.8 Å", "on_the_relaxed_bare_face": "each element's outermost atom lies at a depth of 0.0 Å for Rb, 0.2 Å for O and 0.4 Å for Sm", "hse06_gap_eV": 4.88, "r2scan_rvv10_gap_without_spin_orbit_coupling_eV": 3.89, "spin_orbit_coupling_included": true, "bare_ionisation_energy_eV": 4.71, "bare_electron_affinity_eV": -0.17}, "film": {"formula": "YTaO4", "space_group": "P2/c", "lattice_lengths_A": [5.108, 5.432, 5.293], "face": "(010)", "cells_in_the_ending": 1, "outer_planes_before_relaxing": "O₂, Y at 0.8 Å, Ta at 1.2 Å, O₂ at 1.9 Å", "on_the_relaxed_bare_face": "each element's outermost atom lies at a depth of 0.0 Å for O, 0.9 Å for Y and 1.1 Å for Ta", "note": "The lattice lengths are the unstrained crystal's, and the bare levels the strained film's.", "hse06_gap_eV": 5.63, "r2scan_rvv10_gap_without_spin_orbit_coupling_eV": 4.56, "spin_orbit_coupling_included": true, "bare_ionisation_energy_eV": 8.59, "bare_electron_affinity_eV": 2.96}, "fit": "2 cells of YTaO₄(010) on 2 of RbSmO₂(10-14), with [101] along [1-210], in 55.0 Å² and 152 atoms; the film is strained by +3.9% and −1.4% in the plane and −0.6% along its normal", "values": {"valence_offset_eV": -1.35, "conduction_offset_eV": -0.6, "work_of_separation_J_per_m2": 1.04, "shortest_distance_across_A": 2.23, "interface_dipole_eV": 2.53, "alignment": "staggered (type II), with the lower conduction edge in YTaO₄ and the higher valence edge in RbSmO₂"}, "standard_errors": {}, "definitions": {"valence_offset_eV": "The film's valence edge less the substrate's.", "conduction_offset_eV": "The film's conduction edge less the substrate's.", "work_of_separation_J_per_m2": "The energy to part the interface into two relaxed slabs, with the film still strained.", "shortest_distance_across_A": "The shortest distance between an atom of the substrate and one of the film.", "interface_dipole_eV": "How far joining raises the film's levels against the substrate's, from where a common vacuum level puts them."}, "search": ["the learned potential PET-MAD, with D3's dispersion, relaxed 32 placings, and has a work of separation of 1.05 J/m² for this one", "RbSmO₂ ends, before relaxing and in one cell of its face, in RbSmO, O at 0.5 Å, RbSmO at 2.8 Å", "YTaO₄ ends, before relaxing and in one cell of its face, in O₂, Y at 0.8 Å, Ta at 1.2 Å, O₂ at 1.9 Å", "the potential has no spin, and was given Y in place of Sm"], "other_endings": [], "bonding": "shortest distance across 2.23 Å (Y–O, the film's atom first); contacts within 1.17 times their covalent radii and 0.7 Å of both atoms' shortest: Y–O 3.6 per nm² at 2.23–2.27 Å, O–Sm 7.3 per nm² at 2.54–2.95 Å, O–Rb 7.3 per nm² at 2.79–3.17 Å", "structure": {"cell_A": [[7.144, 0.0, 0.0], [0.0, 7.701, 0.0], [0.0, 0.0, 51.84]], "symbols": "O Rb Sm O O Rb Sm O O Rb Sm O O Rb Sm O O Rb Sm O O Rb Sm O O Rb Sm O O Rb Sm O O Rb Sm O O Rb Sm O O Rb Sm O O Rb Sm O O Rb Sm O O Rb Sm O O O Y Ta O O O O Ta Y O O O O Y Ta O O O O Ta Y O O O O Y Ta O O O O Ta Y O O O O Y Ta O O O O Ta Y O O O O Y Ta O O O O Ta Y O O O O Y Ta O O O O Ta Y O O O O Y Ta O O O O Ta Y O O O O Y Ta O O O O Ta Y O O", "substrate_atoms": 56, "positions_from_the_learned_potential_A": [[1.78, 0.28, 6.91], [0.01, 5.52, 6.66], [7.14, 1.64, 7.15], [1.79, 3.22, 7.26], [7.14, 1.85, 9.31], [1.79, 7.12, 9.53], [1.78, 3.37, 9.52], [7.14, 4.83, 9.8], [1.79, 3.38, 11.83], [0.0, 1.07, 12.07], [0.0, 4.92, 12.07], [1.79, 6.47, 12.31], [3.57, 5.03, 14.44], [1.79, 2.73, 14.68], [1.79, 6.58, 14.68], [0.0, 0.43, 14.92], [1.79, 6.69, 17.06], [0.0, 4.39, 17.3], [0.0, 0.54, 17.3], [1.79, 2.08, 17.54], [3.61, 0.63, 19.54], [1.79, 6.0, 19.97], [1.78, 2.15, 19.84], [7.11, 3.57, 20.1], [1.76, 2.27, 21.97], [0.01, 0.04, 22.52], [7.13, 3.75, 22.46], [1.83, 5.11, 22.97], [5.35, 0.28, 6.91], [3.58, 5.52, 6.66], [3.57, 1.64, 7.15], [5.36, 3.22, 7.26], [3.57, 1.85, 9.31], [5.36, 7.12, 9.53], [5.36, 3.37, 9.52], [3.57, 4.83, 9.8], [5.36, 3.38, 11.83], [3.57, 1.07, 12.07], [3.57, 4.92, 12.07], [5.36, 6.47, 12.31], [7.14, 5.03, 14.44], [5.36, 2.73, 14.68], [5.36, 6.58, 14.68], [3.57, 0.43, 14.92], [5.36, 6.69, 17.06], [3.57, 4.39, 17.3], [3.57, 0.54, 17.3], [5.36, 2.08, 17.54], [7.1, 0.63, 19.55], [5.36, 5.97, 19.81], [5.36, 2.16, 19.75], [3.6, 3.55, 20.1], [5.39, 2.2, 22.81], [3.57, 0.03, 22.46], [3.58, 3.7, 22.42], [5.33, 4.97, 22.18], [1.57, 0.16, 45.18], [5.71, 0.2, 45.18], [0.07, 4.03, 44.26], [0.07, 0.18, 44.11], [0.08, 6.05, 43.35], [0.06, 2.01, 43.34], [1.9, 3.9, 42.55], [1.81, 0.3, 42.55], [1.86, 2.1, 41.82], [5.44, 2.1, 41.52], [0.42, 2.45, 40.68], [3.31, 1.75, 40.68], [1.49, 7.52, 39.79], [5.81, 0.54, 39.79], [0.08, 4.03, 38.96], [0.08, 0.18, 38.61], [0.01, 6.05, 37.86], [0.14, 2.0, 37.86], [1.93, 3.93, 37.2], [1.8, 0.28, 37.19], [1.86, 2.1, 36.45], [5.44, 2.1, 36.09], [0.45, 2.46, 35.27], [3.28, 1.75, 35.26], [1.49, 7.52, 34.39], [5.81, 0.54, 34.39], [0.08, 4.03, 33.56], [0.08, 0.18, 33.21], [0.01, 6.05, 32.46], [0.14, 2.0, 32.46], [1.93, 3.93, 31.8], [1.8, 0.28, 31.79], [1.86, 2.1, 31.05], [5.44, 2.1, 30.69], [0.45, 2.46, 29.87], [3.28, 1.75, 29.86], [1.53, 7.5, 28.83], [5.79, 0.53, 28.93], [0.08, 4.02, 28.16], [0.05, 0.17, 27.76], [7.02, 6.05, 27.11], [0.2, 1.99, 27.09], [1.84, 3.99, 26.41], [1.71, 0.23, 25.98], [1.8, 2.15, 25.63], [5.37, 2.13, 25.15], [0.36, 2.52, 24.5], [3.23, 2.38, 24.45], [5.14, 4.01, 45.18], [2.14, 4.05, 45.18], [3.64, 0.18, 44.26], [3.64, 4.03, 44.11], [3.65, 2.2, 43.35], [3.63, 5.86, 43.34], [5.48, 0.05, 42.55], [5.38, 4.16, 42.55], [5.43, 5.95, 41.82], [1.87, 5.95, 41.52], [3.99, 6.3, 40.68], [6.88, 5.6, 40.68], [5.07, 3.67, 39.79], [2.24, 4.39, 39.79], [3.65, 0.18, 38.96], [3.65, 4.03, 38.61], [3.59, 2.2, 37.86], [3.72, 5.85, 37.86], [5.5, 0.08, 37.2], [5.37, 4.13, 37.19], [5.44, 5.95, 36.45], [1.86, 5.95, 36.09], [4.02, 6.31, 35.27], [6.85, 5.6, 35.26], [5.07, 3.67, 34.39], [2.24, 4.39, 34.39], [3.65, 0.18, 33.56], [3.65, 4.03, 33.21], [3.59, 2.2, 32.46], [3.72, 5.85, 32.46], [5.5, 0.08, 31.8], [5.37, 4.13, 31.79], [5.44, 5.95, 31.05], [1.86, 5.95, 30.69], [4.02, 6.31, 29.87], [6.85, 5.6, 29.86], [5.08, 3.62, 28.91], [2.22, 4.38, 29.0], [3.68, 0.17, 28.14], [3.62, 4.01, 27.82], [3.44, 2.18, 27.08], [3.77, 5.83, 27.16], [5.44, 0.16, 26.25], [5.32, 4.06, 26.24], [5.38, 5.94, 25.64], [1.8, 5.79, 25.13], [3.93, 6.13, 24.54], [6.8, 5.87, 24.47]], "relaxed_positions_A": [[1.78, 0.28, 6.91], [0.01, 5.52, 6.66], [7.14, 1.64, 7.15], [1.79, 3.22, 7.26], [7.14, 1.85, 9.31], [1.79, 7.12, 9.53], [1.78, 3.37, 9.52], [7.14, 4.83, 9.8], [1.79, 3.38, 11.83], [0.0, 1.07, 12.07], [0.0, 4.92, 12.07], [1.79, 6.47, 12.31], [3.57, 5.03, 14.44], [1.79, 2.73, 14.68], [1.79, 6.58, 14.68], [0.0, 0.43, 14.92], [1.79, 6.69, 17.06], [0.0, 4.39, 17.3], [0.0, 0.54, 17.3], [1.79, 2.08, 17.54], [3.61, 0.64, 19.66], [1.79, 6.07, 20.02], [1.78, 2.2, 19.94], [7.12, 3.69, 20.18], [1.78, 2.36, 22.13], [-0.0, 0.09, 22.66], [7.13, 3.91, 22.59], [1.81, 5.34, 23.09], [5.35, 0.28, 6.91], [3.58, 5.52, 6.66], [3.57, 1.64, 7.15], [5.36, 3.22, 7.26], [3.57, 1.85, 9.31], [5.36, 7.12, 9.53], [5.36, 3.37, 9.52], [3.57, 4.83, 9.8], [5.36, 3.38, 11.83], [3.57, 1.07, 12.07], [3.57, 4.92, 12.07], [5.36, 6.47, 12.31], [7.14, 5.03, 14.44], [5.36, 2.73, 14.68], [5.36, 6.58, 14.68], [3.57, 0.43, 14.92], [5.36, 6.69, 17.06], [3.57, 4.39, 17.3], [3.57, 0.54, 17.3], [5.36, 2.08, 17.54], [7.11, 0.64, 19.67], [5.36, 6.0, 19.8], [5.36, 2.2, 19.82], [3.59, 3.68, 20.2], [5.39, 2.33, 23.02], [3.6, 0.07, 22.62], [3.59, 3.87, 22.57], [5.34, 5.21, 22.22], [1.56, 0.15, 45.35], [5.7, 0.19, 45.35], [0.06, 4.02, 44.43], [0.06, 0.17, 44.28], [0.07, 6.04, 43.52], [0.05, 2.0, 43.51], [1.89, 3.89, 42.72], [1.8, 0.29, 42.72], [1.85, 2.09, 41.99], [5.43, 2.09, 41.69], [0.41, 2.44, 40.85], [3.3, 1.74, 40.86], [1.48, 7.51, 39.96], [5.8, 0.53, 39.96], [0.07, 4.02, 39.13], [0.07, 0.17, 38.78], [0.0, 6.04, 38.03], [0.13, 1.99, 38.03], [1.91, 3.92, 37.37], [1.79, 0.27, 37.36], [1.85, 2.09, 36.62], [5.43, 2.09, 36.26], [0.44, 2.45, 35.44], [3.27, 1.73, 35.43], [1.48, 7.51, 34.56], [5.8, 0.53, 34.56], [0.07, 4.02, 33.73], [0.07, 0.17, 33.38], [0.0, 6.04, 32.63], [0.13, 1.99, 32.63], [1.91, 3.92, 31.97], [1.79, 0.27, 31.97], [1.85, 2.09, 31.22], [5.43, 2.09, 30.86], [0.44, 2.45, 30.04], [3.27, 1.73, 30.04], [1.51, 7.5, 29.03], [5.78, 0.52, 29.08], [0.07, 4.02, 28.32], [0.05, 0.16, 27.92], [7.03, 6.04, 27.27], [0.21, 1.98, 27.28], [1.86, 4.0, 26.58], [1.72, 0.21, 26.19], [1.82, 2.15, 25.81], [5.39, 2.16, 25.29], [0.4, 2.51, 24.67], [3.24, 2.37, 24.63], [5.13, 4.0, 45.35], [2.13, 4.04, 45.35], [3.63, 0.16, 44.43], [3.63, 4.02, 44.28], [3.64, 2.18, 43.52], [3.62, 5.85, 43.51], [5.47, 0.04, 42.72], [5.37, 4.14, 42.72], [5.42, 5.94, 41.99], [1.85, 5.94, 41.69], [3.98, 6.29, 40.85], [6.87, 5.59, 40.86], [5.05, 3.66, 39.96], [2.22, 4.38, 39.96], [3.64, 0.16, 39.13], [3.64, 4.02, 38.78], [3.57, 2.19, 38.03], [3.7, 5.84, 38.03], [5.49, 0.07, 37.37], [5.36, 4.12, 37.36], [5.43, 5.94, 36.62], [1.85, 5.94, 36.26], [4.01, 6.3, 35.44], [6.84, 5.58, 35.43], [5.05, 3.66, 34.56], [2.22, 4.38, 34.56], [3.64, 0.16, 33.73], [3.64, 4.02, 33.38], [3.57, 2.19, 32.63], [3.7, 5.84, 32.63], [5.49, 0.07, 31.97], [5.36, 4.12, 31.97], [5.43, 5.94, 31.22], [1.85, 5.94, 30.86], [4.01, 6.3, 30.04], [6.84, 5.58, 30.04], [5.07, 3.63, 29.13], [2.21, 4.38, 29.17], [3.66, 0.16, 28.31], [3.62, 4.0, 28.0], [3.44, 2.17, 27.29], [3.79, 5.83, 27.34], [5.46, 0.13, 26.32], [5.34, 4.02, 26.5], [5.37, 5.9, 25.83], [1.78, 5.8, 25.28], [3.94, 5.91, 24.68], [6.77, 5.67, 24.64]], "largest_force_eV_per_A": 0.02}, "notes_on_the_results": {"warnings": ["In the slab of YTaO₄, the elements' potentials have shifted from the bulk's by amounts that differ by 0.27 eV, and their mean places its edges."]}, "run_times": ["structure search with the learned potential PET-MAD and D3 (152 atoms): 252 s on 16 vCPUs (Intel Xeon).", "r²SCAN+rVV10 potentials and edges of a bulk crystal in our DFT code, 2 runs (4 to 12 atoms): 4 to 6 s each on 16 vCPUs (AMD EPYC, Intel Xeon).", "HSE06 band edges of a bulk crystal in our DFT code (4 atoms): 40 s on 16 vCPUs (AMD EPYC).", "HSE06 band edges of a bulk crystal in our DFT code (12 atoms): 12 s on 16 vCPUs (AMD EPYC).", "r²SCAN+rVV10 relaxation of a slab in our DFT code, 3 runs (56 to 152 atoms): 64 to 375 s each on 16 vCPUs (Intel Xeon).", "r²SCAN+rVV10 single point of a slab in our DFT code, 3 runs (56 to 152 atoms): 40 to 299 s each on 16 vCPUs (Intel Xeon)."]}